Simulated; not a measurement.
{"material": "amorphous As₁₃Si₉S₅₅.₄Te₂₂.₆", "family": "chalcogenide glasses", "design": {"Ge": 0, "As": 13, "Sb": 0, "Si": 9, "Ga": 0, "chalcogens": {"S": 71, "Te": 29}}, "nominal_atomic_percent": {"As": 13, "Si": 9, "S": 55.38, "Te": 22.62}, "method": "One small cell of this glass, which a learned potential quenched from the melt. r²SCAN-D3 in the DFT code relaxed the atoms without spin, in a cell whose volume the potential had set, and HSE06 was run on the result. A gap lies between a cell's highest filled and lowest empty levels at Γ. The gap without tail states leaves about four orbitals per hundred atoms out of each band. The formation energy is from the elements' crystals, with no correction. The quench is many orders of magnitude faster than any real melt's, and the glass has no hydrogen or pores, so a deposited film may be denser or lighter. This composition may crystallise or unmix when it is really melted. In tests r²SCAN-D3 lowered the potential's resting cells by 20 to 75 meV/atom, so the potential's structures are approximate.", "check_against_measurements": "None of these values has been checked against measurements.", "atoms_in_the_cell": {"As": 10, "S": 44, "Si": 7, "Te": 18}, "shows_crystalline_order": false, "formation_energy_ev_per_atom": -0.146, "r2scan_gap_ev": 0.976, "r2scan_gap_without_tail_states_ev": 1.601, "hse06_gap_ev": 1.363, "hse06_gap_without_tail_states_ev": 2.101, "relaxation": {"converged": true, "steps": 35, "energy_change_ev": -4.742, "largest_force_left_ev_per_angstrom": 0.055}, "structure_from_the_learned_potential": {"cubic_cell_side_angstrom": 13.321, "positions_angstrom": {"As": [[10.609, 1.588, 9.75], [9.666, 10.909, 10.789], [12.294, 1.753, 5.063], [1.122, 7.407, 1.32], [2.18, 8.176, 4.226], [13.265, 8.809, 6.795], [1.959, 0.302, 13.215], [7.544, 6.95, 0.331], [4.695, 3.774, 12.8], [6.787, 7.258, 8.301]], "S": [[2.883, 6.726, 10.484], [11.094, 3.747, 10.524], [10.663, 8.92, 10.115], [11.715, 11.9, 10.834], [12.709, 10.798, 7.741], [9.064, 11.548, 8.507], [10.682, 5.166, 4.91], [10.714, 10.538, 3.582], [13.119, 6.297, 9.57], [9.758, 5.013, 9.757], [9.659, 10.881, 0.089], [0.726, 6.616, 3.423], [3.615, 1.439, 5.871], [10.832, 5.882, 1.629], [9.791, 8.484, 6.417], [6.592, 2.828, 0.314], [7.838, 8.551, 1.934], [13.191, 0.154, 0.754], [1.285, 4.084, 12.117], [6.148, 5.237, 9.078], [7.256, 8.591, 12.049], [2.597, 8.935, 2.142], [1.97, 3.514, 9.014], [5.216, 7.202, 6.686], [7.746, 0.111, 11.136], [3.414, 3.051, 1.235], [4.268, 2.114, 11.29], [12.191, 3.095, 6.93], [12.235, 4.997, 6.136], [6.037, 0.033, 8.149], [5.324, 5.781, 2.699], [0.76, 2.649, 3.959], [10.226, 2.636, 2.518], [0.317, 0.209, 6.059], [8.877, 1.814, 8.305], [0.742, 9.814, 4.892], [2.482, 12.895, 3.296], [2.419, 11.423, 12.965], [12.686, 8.832, 1.021], [0.79, 9.505, 10.736], [1.997, 8.529, 7.705], [9.36, 1.315, 11.647], [5.328, 6.579, 0.825], [1.198, 0.719, 11.085]], "Si": [[1.303, 7.805, 9.57], [12.343, 10.191, 9.748], [1.456, 5.153, 10.283], [7.99, 13.311, 8.978], [2.212, 2.564, 10.906], [1.833, 0.989, 4.776], [7.811, 9.921, 0.298]], "Te": [[9.378, 11.678, 5.24], [5.301, 1.746, 2.034], [8.791, 6.321, 6.776], [0.259, 12.054, 2.687], [9.983, 0.328, 1.823], [7.626, 5.204, 3.354], [7.601, 4.632, 10.924], [10.317, 3.833, 0.392], [4.589, 11.498, 11.873], [10.654, 8.153, 4.166], [5.278, 11.053, 8.275], [6.027, 8.658, 4.923], [7.831, 13.174, 3.512], [6.932, 3.563, 5.497], [11.203, 7.365, 13.109], [4.673, 10.956, 5.564], [4.189, 3.675, 5.115], [6.105, 11.72, 0.875]]}}, "structure_relaxed_by_dft": {"cubic_cell_side_angstrom": 13.321, "positions_angstrom": {"As": [[10.685, 1.93, 9.876], [9.7, 11.141, 10.556], [12.751, 1.477, 5.622], [1.419, 7.728, 1.059], [2.363, 7.952, 4.091], [13.185, 8.472, 6.608], [1.662, 0.083, 13.255], [7.454, 7.521, 13.107], [4.733, 3.683, 13.052], [6.502, 6.689, 7.931]], "S": [[2.984, 6.709, 10.453], [10.469, 3.911, 11.133], [10.344, 9.075, 9.68], [11.839, 11.908, 10.347], [12.737, 10.544, 7.432], [8.523, 11.831, 8.644], [11.345, 4.819, 4.796], [10.537, 10.159, 3.739], [13.31, 5.804, 9.535], [9.326, 5.337, 10.293], [9.371, 11.634, 0.461], [1.409, 6.303, 2.84], [4.066, 1.693, 4.88], [12.045, 4.652, 1.184], [9.653, 7.706, 6.041], [6.666, 2.891, 0.531], [8.273, 8.649, 1.55], [12.891, 0.216, 0.793], [1.569, 4.004, 12.262], [6.039, 4.587, 8.684], [7.238, 9.475, 11.922], [2.633, 9.249, 2.273], [2.49, 3.312, 9.217], [5.033, 6.863, 6.221], [7.587, 0.885, 11.14], [3.616, 3.302, 1.737], [4.27, 1.744, 11.893], [12.664, 3.289, 7.169], [13.049, 4.912, 6.058], [5.985, 0.868, 7.993], [5.306, 7.151, 2.524], [0.621, 2.447, 3.974], [9.298, 2.937, 3.192], [1.255, 0.338, 6.383], [9.087, 2.044, 8.333], [0.652, 9.343, 4.686], [2.282, 12.731, 3.132], [1.831, 11.142, 13.039], [12.552, 8.451, 1.18], [0.488, 9.138, 10.557], [1.93, 8.053, 7.508], [9.602, 0.607, 11.442], [5.264, 6.942, 0.495], [1.108, 0.675, 11.092]], "Si": [[1.281, 7.51, 9.439], [12.215, 10.042, 9.425], [1.76, 4.952, 10.361], [7.787, 0.453, 9.05], [2.39, 2.355, 11.121], [2.096, 1.01, 4.548], [7.668, 10.461, 0.48]], "Te": [[9.249, 11.159, 5.341], [5.46, 2.018, 2.59], [8.727, 5.637, 6.859], [13.28, 12.14, 2.752], [9.185, 0.504, 1.947], [7.421, 6.23, 3.196], [6.961, 5.1, 10.866], [9.761, 3.811, 1.004], [4.056, 10.883, 12.223], [10.916, 7.024, 4.019], [4.676, 12.15, 8.189], [6.998, 9.352, 5.661], [7.453, 12.806, 3.8], [6.878, 3.828, 4.592], [12.006, 6.596, 13.082], [4.885, 11.115, 5.673], [4.319, 4.58, 5.695], [5.524, 11.572, 1.232]]}}, "run_times": ["a learned potential's quench at 0.5 K/ps in LAMMPS, 4 melts to a run, 4 runs (399 to 401 atoms): 5,088 to 7,345 s each on 4 vCPUs (AMD EPYC).", "a learned potential's quench of 6 small cells in LAMMPS (79 atoms): 208 s on 4 vCPUs (AMD EPYC).", "r²SCAN-D3 relaxation, 6 runs (76 to 79 atoms): 162 to 400 s each on 16 vCPUs (AMD EPYC, Intel Xeon).", "r²SCAN-D3 single point, 6 runs (76 to 79 atoms): 11 to 25 s each on 16 vCPUs (Intel Xeon).", "HSE06 single point, 6 runs (76 to 79 atoms): 26 to 75 s each on 16 vCPUs (Intel Xeon)."]}